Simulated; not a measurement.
{"material": "Pm-3m SrMg(100) on Fm-3m LiI(100)", "family": "metals on semiconductors and insulators", "design": {"substrate": "LiI", "film": "SrMg", "fit": 1}, "method": "One abrupt interface between two stoichiometric slabs in vacuum, at 0 K, with the film strained to the substrate. Indices are on the axes of each space group's standard setting. Each crystal was relaxed beforehand in r²SCAN+rVV10 in VASP. The learned potential PET-MAD ranked its faces and endings, and with D3 chose the arrangement, and but for magnetic metals and some other magnets set the film's thinning and inner displacements and each slab's far face, which DFT holds as they are. r²SCAN+rVV10 in our DFT code (PAW, 480 eV, dipole correction) relaxed up to 6 Å on each side of the interface, and the same atoms of each slab alone, for up to three pairs of endings. The values are those of the pair with the highest work of separation less the cost of its two cuts, which is the potential's less what the bare slabs gain in DFT. Band edges are those of the unstrained bulk crystals in HSE06, plus any spin–orbit shift from r²SCAN in VASP, lined up by the atoms' potentials in each slab's middle, and followed to the interface along any field there.", "check_against_measurements": {"summary": "The barriers were compared with published measurements on 249 pairs, whatever face was measured and with a pair's two barriers related by its measured gap, and were 0.45 eV off for electrons and 0.53 for holes (root mean square), with the largest misses on wide gaps. Their differences between two substrates under one metal beat predicting none, though for electrons only narrowly without the gaps of over 5 eV, but those between two metals on one substrate didn't: they were 0.44 eV off against 0.38, though 70% of those measured at 0.2 eV or more had the right sign. The works were compared with those of 62 pairs, mostly from liquid drops on ceramics or glass and then raised by 28% (the median by which the solid metals' calculated surface energies exceed their liquids' measured surface tensions), and were 0.76 J/m² too high on average, most of all on nitrides, SiC and diamond, and their differences were worse than predicting none (1.04 against 0.54 J/m²). The dipole is unchecked. Where two metals' barriers were calculated to differ by 0.65 eV or more, the measured difference was typically a third of that, so a ranking of metals is the calculation's, and may not hold in real contacts. The 25 electron barriers that were calculated at 0.6 eV or less, with 1.5 eV or more for holes, were 0.5 eV too low on average. About a fifth of the library was added after this comparison: most of its magnets, ordered alloys and semimetals, every crystal of over 24 atoms, and those with Pr, Nd or a noble gas. Eleven electron barriers with those metals, seven of them Cr's, were then 0.77 eV off, or 0.43 without Cr on BN, which was 2.2 eV too low. Three more were stopped unfinished.", "properties": {"electron barrier": {"bar": "missed, with an error in a change of substrate of 0.63 eV, against a bar of 0.40 and 1.31 for predicting no change", "least_change_taken_as_resolved": "0.65 eV"}, "hole barrier": {"bar": "missed, with an error in a change of substrate of 0.80 eV, against a bar of 0.40 and 1.71 for predicting no change", "least_change_taken_as_resolved": "0.8 eV"}}, "failed": {"a barrier's change between two metals on one substrate": "an error of 0.44 eV, against a bar of 0.40 and 0.38 for predicting no change", "work of separation": "an error in a change of 1.04 J/m², against a bar of 0.45 and 0.54 for predicting no change"}}, "known_limit": "Against measurements of liquid metals on crystals with a gap, this method's works of separation did worse than predicting no change. They are those of ideal, clean faces, and can be many times the measured ones, above all on diamond, SiC and nitrides. Our DFT code often warns that a k-mesh, which is shifted off Γ, lacks the crystal's symmetry. For 107 bulk crystals with that warning, the HSE06 gaps were within 0.1 eV of VASP's. Its effect on the slabs is untested.", "warnings": ["Nothing tests how far the two crystals would react in time, or whether this interface could be grown. Other faces, endings or oxygen contents can give very different values."], "substrate": {"formula": "LiI", "space_group": "Fm-3m", "lattice_lengths_A": [5.97, 5.97, 5.97], "face": "(100)", "cells_in_the_ending": 1, "outer_planes_before_relaxing": "LiI, LiI at 3.0 Å", "on_the_relaxed_bare_face": "each element's outermost atom lies at a depth of 0.0 Å for I and 0.3 Å for Li", "hse06_gap_eV": 4.96, "r2scan_rvv10_gap_without_spin_orbit_coupling_eV": 4.96, "spin_orbit_coupling_included": true, "bare_ionisation_energy_eV": 6.12, "bare_electron_affinity_eV": 1.16}, "film": {"formula": "SrMg", "space_group": "Pm-3m", "lattice_lengths_A": [4.179, 4.179, 4.179], "face": "(100)", "cells_in_the_ending": 1, "outer_planes_before_relaxing": "Mg, Sr at 2.1 Å", "on_the_relaxed_bare_face": "each element's outermost atom lies at a depth of 0.0 Å for Mg and 2.0 Å for Sr", "note": "The lattice lengths are the unstrained crystal's, and the bare levels the strained film's.", "bare_work_function_eV": 3.49}, "fit": "1 cell of SrMg(100) on 1 of LiI(100), with [001] along [011], in 17.8 Å² and 20 atoms; the film is strained by +1.0% and +1.0% in the plane and −1.4% along its normal", "values": {"electron_barrier_eV": 1.59, "hole_barrier_eV": 3.37, "work_of_separation_J_per_m2": 0.27, "shortest_distance_across_A": 3.25, "interface_dipole_eV": 0.74}, "standard_errors": {}, "definitions": {"electron_barrier_eV": "The substrate's conduction edge less the Fermi level.", "hole_barrier_eV": "The Fermi level less the substrate's valence edge.", "work_of_separation_J_per_m2": "The energy to part the interface into two relaxed slabs, with the film still strained.", "shortest_distance_across_A": "The shortest distance between an atom of the substrate and one of the film.", "interface_dipole_eV": "How far joining raises the film's levels against the substrate's, from where a common vacuum level puts them."}, "search": ["the learned potential PET-MAD, with D3's dispersion, relaxed 32 placings of 2 pairs of endings, and has a work of separation of 0.44 J/m² for this one", "LiI ends, before relaxing and in one cell of its face, in LiI, LiI at 3.0 Å", "SrMg ends, before relaxing and in one cell of its face, in Mg, Sr at 2.1 Å"], "other_endings": ["in the same DFT with SrMg ending in Sr, Mg at 2.1 Å, which ranks 0.05 J/m² behind: electron barrier 0.97 eV, hole barrier 3.99 eV, dipole +0.68 eV and work of separation 0.23 J/m², with a bare work function of 2.81 eV for SrMg and Sr–I nearest across (its joined cell's furthest atom, of Li, moved 0.12 Å)"], "bonding": "shortest distance across 3.25 Å (Mg–I, the film's atom first); contacts within 1.17 times their covalent radii and 0.7 Å of both atoms' shortest: Mg–I 5.6 per nm² at 3.25 Å", "structure": {"cell_A": [[4.222, 0.0, 0.0], [0.0, 4.222, 0.0], [0.0, 0.0, 44.8]], "symbols": "Li I Li I Li I Li I Li I Li I Li I Sr Mg Sr Mg Sr Mg", "substrate_atoms": 14, "positions_from_the_learned_potential_A": [[0.01, 0.0, 6.97], [2.12, 2.11, 6.7], [2.12, 2.12, 9.63], [0.0, 4.22, 9.76], [0.0, 4.22, 12.68], [2.11, 2.11, 12.68], [2.11, 2.11, 15.67], [0.0, 0.0, 15.67], [0.0, 4.22, 18.65], [2.11, 2.11, 18.65], [2.09, 2.13, 21.41], [0.0, 0.0, 21.69], [0.03, 0.02, 24.46], [2.12, 2.13, 24.73], [0.01, 4.22, 38.1], [2.12, 2.1, 36.04], [0.01, 4.22, 34.0], [2.12, 2.1, 32.0], [0.01, 4.22, 29.84], [2.12, 2.1, 27.77]], "relaxed_positions_A": [[0.01, 0.0, 6.97], [2.12, 2.11, 6.7], [2.12, 2.12, 9.63], [0.0, 4.22, 9.76], [0.0, 4.22, 12.68], [2.11, 2.11, 12.68], [2.11, 2.11, 15.67], [0.0, 0.0, 15.67], [0.0, 4.22, 18.65], [2.11, 2.11, 18.65], [2.11, 2.11, 21.62], [-0.0, 0.0, 21.65], [0.0, 0.0, 24.67], [2.11, 2.12, 24.62], [0.0, 4.21, 38.0], [2.12, 2.1, 35.94], [0.01, 4.21, 33.9], [2.12, 2.1, 31.88], [0.01, 4.21, 29.86], [2.12, 2.1, 27.87]], "largest_force_eV_per_A": 0.012}, "run_times": ["structure search with the learned potential PET-MAD and D3 (20 atoms): 71 s on 16 vCPUs (AMD EPYC).", "r²SCAN+rVV10 potentials and edges of a bulk crystal in our DFT code (2 atoms): 4 s on 16 vCPUs (AMD EPYC).", "HSE06 band edges of a bulk crystal in our DFT code (2 atoms): 6 s on 16 vCPUs (AMD EPYC).", "r²SCAN+rVV10 relaxation of a slab in our DFT code, 2 runs (14 to 20 atoms): 19 to 97 s each on 16 vCPUs (AMD EPYC, Intel Xeon).", "r²SCAN+rVV10 single point of a slab in our DFT code, 2 runs (14 to 20 atoms): 15 to 32 s each on 16 vCPUs (AMD EPYC).", "r²SCAN+rVV10 relaxation of a slab in our DFT code, 3 runs (6 to 20 atoms): 19 to 189 s each on 16 vCPUs (AMD EPYC, Intel Xeon).", "r²SCAN+rVV10 single point of a slab in our DFT code, 3 runs (6 to 20 atoms): 17 to 149 s each on 16 vCPUs (AMD EPYC, Intel Xeon)."]}